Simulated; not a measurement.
{"reaction": "MoF6 + SiHCl → Mo(SiHClF)F5", "what": "Insertion in the gas: SiHCl inserts into the Mo–F bond.", "about": "One reaction of two uncharged molecules in the gas. The first is a precursor for atomic layer or chemical vapour deposition, a fragment of one or the product of its earlier exchanges, and the other a co-reactant, etchant, by-product or radical that it may meet. Such reactions run where doses overlap, and are only analogues of those on a surface. The reaction was listed by rule, so the same pair may react faster in another way, and its molecules may never have been made. Each is taken as a monomer, though some, such as BH3 and many of Al's, dimerise. Formulas show which atoms are joined, and no multiple bonds.", "method": {"program": "PySCF 2.15.1, in Gaussian basis sets with density fitting. Elements beyond Kr have scalar-relativistic core potentials, and lighter ones no relativity.", "search": "The learned potential OrbMol-v2 searched each molecule's shapes, conformers and spins. It sought the path from random guesses with the bonds half made, and by drawing the free molecules together, and followed each saddle down on both sides. Isomers of one complex are taken to interconvert freely.", "structures": "The lowest few forms of each molecule and the lowest path's saddles were relaxed in ωB97X-D3(BJ), in def2-TZVP with def2-SVP on C and H. So were that path's intermediates, and the reactants' complex and the deepest one where the potential binds them by over 34 kJ/mol, in one whole spin. That functional also gave the harmonic vibrations (by finite differences), the dipoles, the Mayer bond orders and the Hirshfeld charges, whose free atoms are spherical, spin-restricted Hartree–Fock ones."}, "no_result": "No minimum was found in which Mo(SiHClF)F5 stays as it's written. In ωB97X-D3(BJ) the lowest of its 2 starts relaxed to a form in which a new F–Si bond has formed. So no path was sought.", "run_times": ["search over shapes, conformers and spins, with the learned potential OrbMol-v2, 3 runs (3 to 10 atoms): 14 to 54 s each on 4 vCPUs (AMD EPYC, Intel Xeon).", "ωB97X-D3(BJ) relaxations and vibrations, and single points in four functionals, in PySCF (7 atoms): 222 s on 8 vCPUs (Intel Xeon).", "ωB97X-D3(BJ) relaxations and vibrations, and single points in four functionals, in PySCF (3 atoms): 33 s on 4 vCPUs (AMD EPYC).", "ωB97X-D3(BJ) relaxations and vibrations, and single points in four functionals, in PySCF (10 atoms): 476 s on 16 vCPUs (AMD EPYC)."]}